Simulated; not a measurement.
{"material": "amorphous Si₃N₄ on Si(001), slab 3 of 3", "what": "A dielectric film's permittivity, and the inverse capacitance of its ideal interface, calculated in r²SCAN+rVV10", "check_against_measurements": "Neither the interface capacitance nor the permittivity was checked against measurements on such a channel. On six capacitors the same method's interface capacitance failed its check, doing worse than guessing. So it is only this model interface's, and shouldn't be taken for a real device's.", "starting_cell": "A slab has 21 Å of the channel, at r²SCAN's lattice from VASP, under 14 Å of the insulator, in a cell of 59 Å² with vacuum on both sides. Hydrogen closes the channel's back, and one of its deep planes is held. The film is one small network of tetrahedra, which stands in for the glass but repeats with the cell. Its own bonds all join a cation to an anion, hydrogen closes its top, and the interface is abrupt, with no interlayer. By our own rule, the channel's 8 cut bonds go to the film's anions. 16 networks were annealed by switching bonds under a model of springs. The learned potential PET-MAD relaxed 12 of low energy, of which 11 kept their bonds. r²SCAN in our DFT code (PAW, 500 eV) relaxed the lowest 3 of those to 0.04 eV/Å. The runs that made it aren't among those below.", "relaxation": "r²SCAN+rVV10 in our DFT code relaxed that cell again, to 0.01 eV/Å, on r²SCAN's lattice, at which it leaves the channel in slight tension (about 0.6% in Ge), with no spin and with only its lowest 3 Å held. No atom moved more than 0.19 Å. It wasn't searched for unstable modes.", "warnings": ["The channel is only about 2 to 3 nm thick, so it is a quantum well and not a wafer's inversion layer. The inverse capacitance includes the carriers' depth in it, and so depends on its thickness, on their sign and density, and on whether the interface holds them. In many such cells they spread through the whole well.", "The k-mesh is too coarse to resolve the subbands away from Γ, or any other valleys, and there is no spin–orbit coupling. Neither effect was tested.", "So small a cell of a glass gives only rough values."], "definitions": "The permittivity is along the film's normal. For a film of thickness t, 1/C per area is t/(ε ε₀) plus this one interface's inverse capacitance, and a capacitor's other interface adds its own. t counts from an arbitrary plane between the two sides, at the height 28.34 Å in the structure below, and each Å by which that plane is moved into the film adds 11.29/ε m²/F. A negative value only means that the film acts thinner than t. The added oxide thickness is the same quantity in Å of SiO₂. The channel's quantum capacitance is left out, and is a further term in series, which can be far larger.", "with_relaxed_ions": {"method": "r²SCAN+rVV10, on 4×4 k-points with 0.026 eV of Fermi–Dirac smearing. A charged sheet over the film draws in 3×10¹² electrons per cm², and the values come from a straight line through the potential's change in the film. The ions relax in its field, at 0 K, with the film free along its normal and in shear but clamped in its plane. Constant forces cancel those that the first relaxation left.", "program": "Our DFT code (PAW, 500 eV)", "known_error": "The inverse capacitance depends on the model by several m²/F. Two of CaF₂ on Si(111), with 20 and 30 Å of Si, differ by 3.2. Four of SiO₂ on Si(001), with different bonding, were nearly 5 apart in a trial, which missed our bar of 2.9. The permittivity's error is unknown here. In thicker, unstrained crystalline films on metals it was a median of 4% from measurements, but four of five above 30 were 18 to 110% too high.", "warnings": ["Some of these results are doubtful; see the notes after them."], "why_null": "The film is too thin or uneven for one permittivity, which varies by 3% in its middle.", "errors_from_the_lines_bend_and_any_leak_alone": {"permittivity": 0.2, "inverse_capacitance_m2_per_F": 0.4}, "static_permittivity": null, "inverse_interface_capacitance_m2_per_F": 6.4, "added_oxide_thickness_A": 2.2, "notes_on_the_results": {"warnings": ["The gate stack's results may be inaccurate because the permittivity varies by 3.2% near the middle of the film. Use a thicker film of one material."]}}, "with_frozen_ions": {"method": "r²SCAN+rVV10, on 4×4 k-points with 0.026 eV of Fermi–Dirac smearing. A charged sheet over the film draws in 3×10¹² electrons per cm², and the values come from a straight line through the potential's change in the film. The ions are frozen.", "program": "Our DFT code (PAW, 500 eV)", "known_error": "The inverse capacitance depends on the model by several m²/F. Two of CaF₂ on Si(111), with 20 and 30 Å of Si, differ by 3.2. Four of SiO₂ on Si(001), with different bonding, were nearly 5 apart in a trial, which missed our bar of 2.9. The permittivity's error is unknown here. In thicker, unstrained crystalline films on metals it was 5% too high on average.", "warnings": ["Some of these results are doubtful; see the notes after them."], "errors_from_the_lines_bend_and_any_leak_alone": {"permittivity": 0.05, "inverse_capacitance_m2_per_F": 0.3}, "electronic_permittivity": 3.79, "inverse_interface_capacitance_m2_per_F": 6.9, "added_oxide_thickness_A": 2.4, "notes_on_the_results": {"warnings": ["The gate stack's results may be inaccurate because the permittivity varies by 1.3% near the middle of the film. Use a thicker film of one material."]}}, "structure": {"about": "As relaxed above.", "cell_in_the_plane_A": [[7.693, 0.0], [0.0, 7.693]], "symbols": "Si Si Si Si Si Si Si Si Si Si Si Si Si Si Si Si Si Si Si Si Si Si Si Si Si Si Si Si Si Si Si Si Si Si Si Si Si Si Si Si Si Si Si Si Si Si Si Si Si Si Si Si Si Si Si Si Si Si Si Si Si Si Si Si H H H H H H H H Si Si Si Si Si Si Si Si Si Si Si Si Si Si Si Si Si Si Si Si Si Si Si Si Si Si Si Si Si Si Si N N N N N N N N N N N N N N N N N N N N N N N N N N N N N N N N N N N N N N N N N N N N H H H H H H H H", "positions_A": "0.32 3.89 27.69; 7.41 0.21 27.68; 4.11 7.38 27.55; 3.49 3.83 27.97; 0.05 5.86 26.47; 7.66 2.03 26.27; 3.94 5.49 26.29; 3.70 1.85 26.57; 1.95 5.76 25.06; 1.92 1.93 25.01; 5.87 5.72 25.01; 5.63 1.99 25.10; 1.91 3.86 23.67; 1.95 7.68 23.69; 5.74 0.03 23.75; 5.77 3.83 23.64; 7.70 3.80 22.30; 7.68 7.69 22.37; 3.86 7.70 22.33; 3.84 3.88 22.31; 7.67 5.77 21.00; 0.01 1.89 20.96; 3.84 5.79 20.95; 3.85 1.93 20.98; 1.90 5.78 19.62; 1.94 1.91 19.61; 5.77 5.77 19.61; 5.77 1.92 19.62; 1.92 3.85 18.27; 1.92 7.69 18.25; 5.77 7.69 18.25; 5.77 3.84 18.26; 7.69 3.85 16.90; 7.69 7.70 16.89; 3.85 7.69 16.89; 3.84 3.85 16.91; 7.69 5.77 15.54; 7.69 1.93 15.54; 3.85 5.76 15.54; 3.84 1.92 15.55; 1.92 5.77 14.18; 1.92 1.92 14.18; 5.77 5.77 14.18; 5.77 1.92 14.19; 1.92 3.85 12.82; 1.92 7.69 12.83; 5.77 7.69 12.83; 5.77 3.85 12.82; 7.69 3.85 11.47; 7.69 7.69 11.47; 3.85 7.69 11.47; 3.85 3.85 11.47; 0.00 5.77 10.11; 0.00 1.92 10.11; 3.85 5.77 10.11; 3.85 1.92 10.11; 1.92 5.77 8.75; 1.92 1.92 8.75; 5.77 5.77 8.75; 5.77 1.92 8.75; 1.92 3.85 7.41; 1.92 0.00 7.41; 5.77 0.00 7.41; 5.77 3.85 7.41; 0.80 3.85 6.50; 3.05 3.85 6.50; 0.80 0.00 6.50; 3.05 0.00 6.50; 4.64 0.00 6.50; 6.90 0.00 6.50; 4.64 3.85 6.50; 6.90 3.85 6.50; 0.98 4.08 39.64; 0.09 7.01 42.76; 4.33 7.26 38.27; 7.58 2.10 30.00; 0.69 5.31 36.71; 1.98 2.97 34.91; 0.51 1.89 41.41; 5.47 0.58 40.91; 6.61 6.03 31.63; 2.16 1.91 32.12; 0.47 0.24 33.80; 6.10 3.56 41.22; 2.83 5.97 34.91; 5.90 6.58 33.99; 6.07 5.88 40.51; 2.30 0.39 29.72; 4.40 2.28 37.10; 1.85 6.38 32.01; 2.92 1.73 39.61; 5.27 0.40 29.78; 2.92 0.44 42.34; 4.51 2.63 30.51; 3.97 4.34 32.82; 2.45 5.19 41.91; 7.52 3.00 36.88; 1.00 4.22 30.10; 4.02 5.64 30.12; 3.80 4.52 39.27; 5.34 5.21 36.62; 1.95 0.63 36.97; 6.69 0.13 36.62; 2.79 0.39 38.49; 3.17 6.73 29.02; 1.87 4.12 28.52; 4.21 5.55 37.90; 1.16 2.75 31.01; 3.17 5.37 31.61; 5.72 0.12 28.15; 1.20 0.46 42.03; 2.89 3.72 42.67; 6.03 1.71 30.57; 3.40 6.52 42.40; 5.60 5.17 32.89; 4.34 4.05 29.51; 5.16 0.70 37.21; 2.35 5.00 40.12; 4.88 4.60 40.59; 6.31 7.00 41.83; 0.67 4.10 37.98; 5.72 3.42 36.68; 4.62 6.17 35.22; 6.51 1.92 40.93; 7.28 3.64 29.24; 5.44 6.53 30.49; 3.79 2.89 38.66; 3.82 1.21 41.04; 6.93 7.31 32.69; 0.67 0.75 29.11; 0.65 3.88 35.58; 0.54 5.58 31.12; 2.08 0.30 31.44; 6.83 6.09 36.95; 1.75 6.67 33.71; 1.42 1.78 33.71; 6.88 7.72 34.95; 2.87 1.95 36.14; 1.89 6.55 36.34; 0.94 5.55 42.72; 3.77 2.76 32.10; 5.41 7.18 39.59; 7.29 4.61 40.48; 3.00 4.28 34.30; 0.28 1.27 37.06; 1.41 2.42 40.07; 3.75 1.34 29.70; 4.33 6.31 42.73; 2.79 3.67 43.67; 0.41 4.72 42.95; 3.66 3.16 42.36; 7.43 7.44 44.14; 5.99 3.74 42.69; 0.46 2.89 42.50; 3.29 1.12 43.60"}, "run_times": ["r²SCAN+rVV10 relaxation of the stack in our DFT code (155 atoms): 172 s on 32 vCPUs (AMD EPYC).", "r²SCAN+rVV10 gating of the stack with frozen ions in our DFT code (155 atoms): 663 s on 16 vCPUs (AMD EPYC).", "r²SCAN+rVV10 gating of the stack with relaxed ions in our DFT code (155 atoms): 1,250 s on 32 vCPUs (AMD EPYC)."]}